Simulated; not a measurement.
{"material": "P4/mmm Ba₂Nb₅O₉(001) on P6₃/mmc Al₅C₃N(0001)", "family": "metals on semiconductors and insulators", "design": {"substrate": "Al5C3N", "film": "Ba2Nb5O9", "fit": 1}, "method": "One abrupt interface between two stoichiometric slabs in vacuum, at 0 K, with the film strained to the substrate. Indices are on the axes of each space group's standard setting. Each crystal was relaxed beforehand in r²SCAN+rVV10 in VASP. The learned potential PET-MAD ranked its faces and endings, and with D3 chose the arrangement, and but for magnetic metals and some other magnets set the film's thinning and inner displacements and each slab's far face, which DFT holds as they are. r²SCAN+rVV10 in our DFT code (PAW, 480 eV, dipole correction) relaxed up to 6 Å on each side of the interface, and the same atoms of each slab alone, for up to three pairs of endings. The values are those of the pair with the highest work of separation less the cost of its two cuts, which is the potential's less what the bare slabs gain in DFT. Band edges are those of the unstrained bulk crystals in HSE06, plus any spin–orbit shift from r²SCAN in VASP, lined up by the atoms' potentials in each slab's middle, and followed to the interface along any field there.", "check_against_measurements": {"summary": "The barriers were compared with published measurements on 249 pairs, whatever face was measured and with a pair's two barriers related by its measured gap, and were 0.45 eV off for electrons and 0.53 for holes (root mean square), with the largest misses on wide gaps. Their differences between two substrates under one metal beat predicting none, though for electrons only narrowly without the gaps of over 5 eV, but those between two metals on one substrate didn't: they were 0.44 eV off against 0.38, though 70% of those measured at 0.2 eV or more had the right sign. The works were compared with those of 62 pairs, mostly from liquid drops on ceramics or glass and then raised by 28% (the median by which the solid metals' calculated surface energies exceed their liquids' measured surface tensions), and were 0.76 J/m² too high on average, most of all on nitrides, SiC and diamond, and their differences were worse than predicting none (1.04 against 0.54 J/m²). The dipole is unchecked. Where two metals' barriers were calculated to differ by 0.65 eV or more, the measured difference was typically a third of that, so a ranking of metals is the calculation's, and may not hold in real contacts. The 25 electron barriers that were calculated at 0.6 eV or less, with 1.5 eV or more for holes, were 0.5 eV too low on average. About a fifth of the library was added after this comparison: most of its magnets, ordered alloys and semimetals, every crystal of over 24 atoms, and those with Pr, Nd or a noble gas. Eleven electron barriers with those metals, seven of them Cr's, were then 0.77 eV off, or 0.43 without Cr on BN, which was 2.2 eV too low. Three more were stopped unfinished.", "properties": {"electron barrier": {"bar": "missed, with an error in a change of substrate of 0.63 eV, against a bar of 0.40 and 1.31 for predicting no change", "least_change_taken_as_resolved": "0.65 eV"}, "hole barrier": {"bar": "missed, with an error in a change of substrate of 0.80 eV, against a bar of 0.40 and 1.71 for predicting no change", "least_change_taken_as_resolved": "0.8 eV"}}, "failed": {"a barrier's change between two metals on one substrate": "an error of 0.44 eV, against a bar of 0.40 and 0.38 for predicting no change", "work of separation": "an error in a change of 1.04 J/m², against a bar of 0.45 and 0.54 for predicting no change"}}, "known_limit": "Against measurements of liquid metals on crystals with a gap, this method's works of separation did worse than predicting no change. They are those of ideal, clean faces, and can be many times the measured ones, above all on diamond, SiC and nitrides.", "warnings": ["Nothing tests whether the two crystals would react, or whether this interface could be grown. Other faces, endings or oxygen contents can give very different values."], "substrate": {"formula": "Al5C3N", "space_group": "P6_3/mmc", "lattice_lengths_A": [3.322, 3.322, 20.757], "face": "(0001)", "cells_in_the_ending": 1, "outer_planes_before_relaxing": "AlC, Al at 2.2 Å", "hse06_gap_eV": 2.3, "r2scan_rvv10_gap_without_spin_orbit_coupling_eV": 1.8, "spin_orbit_coupling_included": false, "bare_ionisation_energy_eV": 4.83, "bare_electron_affinity_eV": 2.53}, "film": {"formula": "Ba2Nb5O9", "space_group": "P4/mmm", "lattice_lengths_A": [4.168, 4.168, 12.203], "face": "(001)", "cells_in_the_ending": 1, "outer_planes_before_relaxing": "NbO₂, Nb₂O at 2.1 Å", "note": "The lattice lengths are the unstrained crystal's, and the bare levels the strained film's.", "bare_work_function_eV": 3.03}, "fit": "5 cells of Ba₂Nb₅O₉(001) on 9 of Al₅C₃N(0001), with [110] along [1-100], in 86.0 Å² and 242 atoms; the film is strained by +1.5% and −2.4% in the plane and +0.5% along its normal", "values": {"electron_barrier_eV": 1.16, "hole_barrier_eV": 1.14, "work_of_separation_J_per_m2": 1.35, "shortest_distance_across_A": 2.0, "interface_dipole_eV": -0.66}, "standard_errors": {}, "definitions": {"electron_barrier_eV": "The substrate's conduction edge less the Fermi level.", "hole_barrier_eV": "The Fermi level less the substrate's valence edge.", "work_of_separation_J_per_m2": "The energy to part the interface into two relaxed slabs, with the film still strained.", "shortest_distance_across_A": "The shortest distance between an atom of the substrate and one of the film.", "interface_dipole_eV": "How far joining raises the film's levels against the substrate's, from where a common vacuum level puts them."}, "search": ["the learned potential PET-MAD, with D3's dispersion, relaxed 32 placings of 4 pairs of endings, and has a work of separation of 1.35 J/m² for this one", "Al₅C₃N ends, before relaxing and in one cell of its face, in AlC, Al at 2.2 Å", "Ba₂Nb₅O₉ ends, before relaxing and in one cell of its face, in NbO₂, Nb₂O at 2.1 Å"], "other_endings": ["in the same DFT with Al₅C₃N ending in AlN, AlC at 2.1 Å, which ranks 0.27 J/m² behind: electron barrier 0.99 eV, hole barrier 1.31 eV, dipole −0.92 eV and work of separation 1.08 J/m² (its joined cell's furthest atom, of Al, moved 0.38 Å)", "in the same DFT with Ba₂Nb₅O₉ ending in BaO, NbO₂ at 2.1 Å, which ranks 0.47 J/m² behind: electron barrier 0.14 eV, hole barrier 2.16 eV, dipole −0.60 eV and work of separation 0.88 J/m² (its joined cell's furthest atom, of Al, moved 0.52 Å)"], "bonding": "shortest distance across 2.00 Å (O–Al, the film's atom first); contacts within 1.17 times their covalent radii and 0.7 Å of both atoms' shortest: O–Al 7.0 per nm² at 2.00–2.14 Å, Nb–C 5.8 per nm² at 2.40–2.80 Å, Nb–Al 3.5 per nm² at 2.81–2.91 Å", "structure": {"cell_A": [[0.0, 5.754, 0.0], [-14.95, -2.877, 0.0], [0.0, 0.0, 44.8]], "symbols": "Al N Al C Al C Al C Al Al N Al C Al C Al C Al Al N Al C Al C Al C Al Al N Al C Al C Al C Al Al N Al C Al C Al C Al Al N Al C Al C Al C Al Al N Al C Al C Al C Al Al N Al C Al C Al C Al Al N Al C Al C Al C Al Al N Al C Al C Al C Al Al N Al C Al C Al C Al Al N Al C Al C Al C Al Al N Al C Al C Al C Al Al N Al C Al C Al C Al Al N Al C Al C Al C Al Al N Al C Al C Al C Al Al N Al C Al C Al C Al Al N Al C Al C Al C Al Ba O Nb O O O Ba O O Nb Nb Nb O Nb O O Ba O Nb O O O Ba O O Nb Nb Nb O Nb O O Ba O Nb O O O Ba O O Nb Nb Nb O Nb O O Ba O Nb O O O Ba O O Nb Nb Nb O Nb O O Ba O Nb O O O Ba O O Nb Nb Nb O Nb O O", "substrate_atoms": 162, "positions_from_the_learned_potential_A": [[-11.63, 0.96, 6.91], [-13.29, -0.0, 6.77], [-13.29, -0.0, 8.8], [-11.63, 0.96, 9.12], [-11.63, 0.96, 11.04], [-13.29, -0.0, 12.03], [-13.29, 1.92, 13.02], [-13.29, 1.92, 14.93], [-13.29, -0.0, 15.23], [-13.29, 1.92, 17.22], [-13.29, -0.0, 17.22], [-13.29, -0.0, 19.21], [-13.29, 1.92, 19.5], [-13.25, 1.95, 21.42], [-13.26, 0.0, 22.45], [-11.56, 0.99, 23.5], [-11.51, 0.99, 25.48], [-13.24, 0.09, 25.74], [-8.3, 0.96, 6.91], [-9.96, -0.0, 6.77], [-9.97, -0.0, 8.8], [-8.3, 0.96, 9.12], [-8.31, 0.96, 11.04], [-9.97, -0.0, 12.03], [-9.97, 1.92, 13.02], [-9.97, 1.92, 14.93], [-9.97, -0.0, 15.23], [-9.97, 1.92, 17.22], [-9.97, -0.0, 17.22], [-9.97, -0.0, 19.21], [-9.97, 1.92, 19.5], [-9.99, 1.91, 21.41], [-9.99, 0.01, 22.37], [-8.29, 0.88, 23.3], [-8.27, 0.91, 25.17], [-9.81, -0.09, 25.68], [-9.97, 3.83, 6.91], [-11.63, 2.87, 6.77], [-11.63, 2.87, 8.8], [-9.96, 3.83, 9.12], [-9.97, -1.92, 11.04], [-11.63, 2.88, 12.03], [-11.63, -0.96, 13.02], [-11.63, -0.96, 14.93], [-11.63, 2.88, 15.23], [-11.63, -0.96, 17.22], [-11.63, 2.88, 17.22], [-11.63, 2.88, 19.21], [-11.63, -0.96, 19.5], [-11.67, -0.93, 21.42], [-11.66, 2.88, 22.45], [-10.04, -1.89, 23.34], [-10.01, 3.81, 25.23], [-11.68, 2.97, 25.75], [-4.98, 0.96, 6.91], [-6.64, -0.0, 6.77], [-6.64, -0.0, 8.8], [-4.98, 0.96, 9.12], [-4.98, 0.96, 11.04], [-6.64, -0.0, 12.03], [-6.64, 1.92, 13.02], [-6.64, 1.92, 14.93], [-6.64, -0.0, 15.23], [-6.64, 1.92, 17.22], [-6.64, -0.0, 17.22], [-6.64, -0.0, 19.21], [-6.64, 1.92, 19.5], [-6.62, 1.92, 21.42], [-6.62, -0.0, 22.38], [-4.98, 0.95, 23.48], [-4.99, 1.0, 25.49], [-6.69, -0.0, 25.73], [-6.64, 3.83, 6.91], [-8.3, 2.87, 6.77], [-8.3, 2.87, 8.8], [-6.64, 3.83, 9.12], [-6.64, 3.84, 11.04], [-8.31, 2.88, 12.03], [-8.31, -0.96, 13.02], [-8.31, -0.96, 14.93], [-8.31, 2.88, 15.23], [-8.31, -0.96, 17.22], [-8.31, 2.88, 17.22], [-8.31, 2.88, 19.21], [-8.31, -0.96, 19.5], [-8.32, -1.0, 21.39], [-8.31, 2.88, 22.4], [-6.68, 3.88, 23.38], [-6.72, 3.84, 25.32], [-8.38, 2.78, 25.27], [-1.66, 0.96, 6.91], [-3.32, -0.0, 6.77], [-3.32, -0.0, 8.8], [-1.66, 0.96, 9.12], [-1.66, 0.96, 11.04], [-3.32, -0.0, 12.03], [-3.32, 1.92, 13.02], [-3.32, 1.92, 14.93], [-3.32, -0.0, 15.23], [-3.32, 1.92, 17.22], [-3.32, -0.0, 17.22], [-3.32, -0.0, 19.21], [-3.32, 1.92, 19.5], [-3.34, 1.92, 21.42], [-3.35, -0.0, 22.39], [-1.68, 0.88, 23.3], [-1.7, 0.91, 25.17], [-3.28, -0.0, 25.74], [-3.32, 3.83, 6.91], [-4.98, 2.87, 6.77], [-4.98, 2.87, 8.8], [-3.32, 3.83, 9.12], [-3.32, 3.84, 11.04], [-4.98, 2.88, 12.03], [-4.98, 4.8, 13.02], [-4.98, 4.8, 14.93], [-4.98, 2.88, 15.23], [-4.98, 4.8, 17.22], [-4.98, 2.88, 17.22], [-4.98, 2.88, 19.21], [-4.98, 4.8, 19.5], [-4.98, -0.93, 21.41], [-4.98, 2.88, 22.48], [-3.29, 3.89, 23.38], [-3.25, 3.84, 25.32], [-4.98, 2.97, 25.48], [-13.29, -1.92, 6.91], [-14.95, 2.87, 6.77], [-14.95, 2.87, 8.8], [-13.29, -1.92, 9.12], [-13.29, -1.92, 11.04], [0.0, 0.0, 12.03], [-0.0, 1.92, 13.02], [-0.0, 1.92, 14.93], [0.0, 0.0, 15.23], [-0.0, 1.92, 17.22], [0.0, 0.0, 17.22], [0.0, 0.0, 19.21], [-0.0, 1.92, 19.5], [-14.93, -0.97, 21.41], [-14.93, -2.87, 22.37], [-13.36, -1.89, 23.5], [-13.41, -1.88, 25.48], [-0.16, 5.66, 25.68], [-14.95, 0.96, 6.91], [-1.66, 2.87, 6.77], [-1.66, 2.87, 8.8], [-14.95, 0.96, 9.12], [-14.95, 0.96, 11.04], [-1.66, 2.88, 12.03], [-1.66, 4.8, 13.02], [-1.66, 4.8, 14.93], [-1.66, 2.88, 15.23], [-1.66, 4.8, 17.22], [-1.66, 2.88, 17.22], [-1.66, 2.88, 19.21], [-1.66, 4.8, 19.5], [-1.64, 4.76, 21.39], [-1.66, 2.88, 22.4], [-14.88, 0.98, 23.34], [-14.91, 0.94, 25.23], [-1.59, 2.78, 25.27], [-13.95, 1.16, 37.91], [-13.97, -1.73, 38.03], [-13.95, -1.72, 36.04], [-12.46, 2.6, 36.06], [-0.5, 5.47, 36.06], [-13.96, -1.72, 34.06], [-13.95, 1.16, 33.92], [-12.46, 2.6, 32.02], [-0.5, 5.48, 31.98], [-13.96, -1.72, 31.89], [-12.46, 2.62, 29.89], [-0.51, 5.45, 29.83], [-13.97, 1.16, 29.94], [-13.92, -1.71, 27.84], [-12.29, 2.74, 27.78], [-0.42, 5.44, 27.7], [-4.98, 4.04, 37.91], [-5.0, 1.15, 38.03], [-4.98, 1.16, 36.04], [-3.49, -0.28, 36.06], [-6.48, -0.28, 36.06], [-4.99, 1.15, 34.06], [-4.98, 4.03, 33.92], [-3.49, -0.28, 31.98], [-6.48, -0.28, 31.97], [-4.99, 1.15, 31.9], [-3.45, -0.32, 29.83], [-6.52, -0.31, 29.83], [-4.99, 4.04, 29.91], [-4.99, 1.18, 27.8], [-3.43, -0.23, 27.7], [-6.54, -0.23, 27.7], [-1.99, 1.16, 37.91], [-2.01, 4.03, 38.03], [-1.99, 4.03, 36.04], [-0.5, 2.6, 36.06], [-3.49, 2.59, 36.06], [-2.0, 4.03, 34.06], [-1.99, 1.16, 33.92], [-0.5, 2.6, 32.05], [-3.49, 2.6, 32.06], [-1.99, 4.04, 31.89], [-0.54, 2.61, 29.91], [-3.45, 2.63, 29.93], [-1.99, 1.14, 29.93], [-2.03, 3.95, 27.83], [-0.54, 2.51, 27.87], [-3.53, 2.58, 27.89], [-10.96, -1.72, 37.91], [-10.98, 1.15, 38.03], [-10.96, 1.16, 36.04], [-9.47, -0.28, 36.06], [-12.46, -0.28, 36.06], [-10.97, 1.15, 34.06], [-10.96, -1.72, 33.92], [-9.47, -0.28, 31.98], [-12.46, -0.28, 32.02], [-10.96, 1.16, 31.89], [-9.45, -0.31, 29.83], [-12.46, -0.26, 29.89], [-10.96, -1.72, 29.94], [-11.01, 1.16, 27.84], [-9.55, -0.31, 27.7], [-12.64, -0.14, 27.78], [-7.97, 1.16, 37.91], [-7.99, 4.03, 38.03], [-7.97, 4.03, 36.04], [-6.48, 2.6, 36.06], [-9.47, 2.59, 36.06], [-7.98, 4.03, 34.06], [-7.97, 1.16, 33.92], [-6.48, 2.6, 32.06], [-9.48, 2.6, 32.05], [-7.98, 4.04, 31.89], [-6.52, 2.63, 29.93], [-9.43, 2.62, 29.9], [-7.98, 1.14, 29.93], [-7.95, 3.96, 27.83], [-6.45, 2.58, 27.89], [-9.43, 2.51, 27.87]], "relaxed_positions_A": [[-11.63, 0.96, 6.91], [-13.29, -0.0, 6.77], [-13.29, -0.0, 8.8], [-11.63, 0.96, 9.12], [-11.63, 0.96, 11.04], [-13.29, 0.0, 12.03], [-13.29, 1.92, 13.02], [-13.29, 1.92, 14.93], [-13.29, 0.0, 15.23], [-13.29, 1.92, 17.22], [-13.29, 0.0, 17.22], [-13.29, 0.0, 19.21], [-13.29, 1.92, 19.5], [-13.25, 1.95, 21.42], [-13.25, -0.0, 22.44], [-11.56, 0.98, 23.5], [-11.5, 0.98, 25.48], [-13.23, 0.08, 25.76], [-8.3, 0.96, 6.91], [-9.96, -0.0, 6.77], [-9.97, -0.0, 8.8], [-8.3, 0.96, 9.12], [-8.31, 0.96, 11.04], [-9.97, 0.0, 12.03], [-9.97, 1.92, 13.02], [-9.97, 1.92, 14.93], [-9.97, 0.0, 15.23], [-9.97, 1.92, 17.22], [-9.97, 0.0, 17.22], [-9.97, 0.0, 19.21], [-9.97, 1.92, 19.5], [-9.98, 1.9, 21.41], [-9.98, 0.0, 22.37], [-8.29, 0.89, 23.33], [-8.27, 0.9, 25.21], [-9.81, -0.11, 25.69], [-9.97, 3.83, 6.91], [-11.63, 2.87, 6.77], [-11.63, 2.87, 8.8], [-9.96, 3.83, 9.12], [-9.97, -1.92, 11.04], [-11.63, 2.88, 12.03], [-11.63, -0.96, 13.02], [-11.63, -0.96, 14.93], [-11.63, 2.88, 15.23], [-11.63, -0.96, 17.22], [-11.63, 2.88, 17.22], [-11.63, 2.88, 19.21], [-11.63, -0.96, 19.5], [-11.66, -0.93, 21.42], [-11.66, 2.87, 22.44], [-10.03, -1.9, 23.35], [-10.03, 3.8, 25.24], [-11.69, 2.95, 25.76], [-4.98, 0.96, 6.91], [-6.64, -0.0, 6.77], [-6.64, -0.0, 8.8], [-4.98, 0.96, 9.12], [-4.98, 0.96, 11.04], [-6.64, 0.0, 12.03], [-6.64, 1.92, 13.02], [-6.64, 1.92, 14.93], [-6.64, 0.0, 15.23], [-6.64, 1.92, 17.22], [-6.64, 0.0, 17.22], [-6.64, 0.0, 19.21], [-6.64, 1.92, 19.5], [-6.63, 1.92, 21.42], [-6.62, -0.0, 22.4], [-4.98, 0.96, 23.5], [-4.98, 0.99, 25.49], [-6.68, -0.0, 25.75], [-6.64, 3.83, 6.91], [-8.3, 2.87, 6.77], [-8.3, 2.87, 8.8], [-6.64, 3.83, 9.12], [-6.64, 3.84, 11.04], [-8.31, 2.88, 12.03], [-8.31, -0.96, 13.02], [-8.31, -0.96, 14.93], [-8.31, 2.88, 15.23], [-8.31, -0.96, 17.22], [-8.31, 2.88, 17.22], [-8.31, 2.88, 19.21], [-8.31, -0.96, 19.5], [-8.32, -0.99, 21.4], [-8.31, 2.88, 22.38], [-6.68, 3.87, 23.4], [-6.72, 3.83, 25.35], [-8.4, 2.77, 25.38], [-1.66, 0.96, 6.91], [-3.32, -0.0, 6.77], [-3.32, -0.0, 8.8], [-1.66, 0.96, 9.12], [-1.66, 0.96, 11.04], [-3.32, 0.0, 12.03], [-3.32, 1.92, 13.02], [-3.32, 1.92, 14.93], [-3.32, 0.0, 15.23], [-3.32, 1.92, 17.22], [-3.32, 0.0, 17.22], [-3.32, 0.0, 19.21], [-3.32, 1.92, 19.5], [-3.34, 1.92, 21.42], [-3.35, -0.0, 22.4], [-1.68, 0.89, 23.33], [-1.7, 0.9, 25.21], [-3.29, -0.0, 25.75], [-3.32, 3.83, 6.91], [-4.98, 2.87, 6.77], [-4.98, 2.87, 8.8], [-3.32, 3.83, 9.12], [-3.32, 3.84, 11.04], [-4.98, 2.88, 12.03], [-4.98, 4.8, 13.02], [-4.98, 4.8, 14.93], [-4.98, 2.88, 15.23], [-4.98, 4.8, 17.22], [-4.98, 2.88, 17.22], [-4.98, 2.88, 19.21], [-4.98, 4.8, 19.5], [-4.98, -0.93, 21.42], [-4.98, 2.87, 22.48], [-3.29, 3.87, 23.4], [-3.24, 3.83, 25.35], [-4.98, 2.97, 25.58], [-13.29, -1.92, 6.91], [-14.95, 2.87, 6.77], [-14.95, 2.87, 8.8], [-13.29, -1.92, 9.12], [-13.29, -1.92, 11.04], [0.0, 0.0, 12.03], [0.0, 1.92, 13.02], [0.0, 1.92, 14.93], [0.0, 0.0, 15.23], [0.0, 1.92, 17.22], [0.0, 0.0, 17.22], [0.0, 0.0, 19.21], [0.0, 1.92, 19.5], [-14.94, -0.98, 21.41], [-14.94, -2.87, 22.37], [-13.36, -1.9, 23.5], [-13.41, -1.9, 25.48], [-0.16, 5.64, 25.69], [-14.95, 0.96, 6.91], [-1.66, 2.87, 6.77], [-1.66, 2.87, 8.8], [-14.95, 0.96, 9.12], [-14.95, 0.96, 11.04], [-1.66, 2.88, 12.03], [-1.66, 4.8, 13.02], [-1.66, 4.8, 14.93], [-1.66, 2.88, 15.23], [-1.66, 4.8, 17.22], [-1.66, 2.88, 17.22], [-1.66, 2.88, 19.21], [-1.66, 4.8, 19.5], [-1.65, 4.76, 21.4], [-1.66, 2.88, 22.39], [-14.88, 0.97, 23.35], [-14.89, 0.93, 25.24], [-1.57, 2.77, 25.38], [-13.95, 1.17, 37.91], [-13.97, -1.71, 38.03], [-13.95, -1.71, 36.04], [-12.46, 2.61, 36.06], [-0.5, 5.48, 36.06], [-13.96, -1.71, 34.06], [-13.95, 1.17, 33.92], [-12.45, 2.62, 32.02], [-0.5, 5.48, 31.99], [-13.96, -1.71, 31.9], [-12.46, 2.62, 29.89], [-0.48, 5.49, 29.84], [-13.96, 1.18, 29.93], [-13.93, -1.71, 27.87], [-12.29, 2.75, 27.8], [-0.44, 5.44, 27.73], [-4.98, 4.05, 37.91], [-5.0, 1.16, 38.03], [-4.98, 1.17, 36.04], [-3.49, -0.27, 36.06], [-6.48, -0.27, 36.06], [-4.99, 1.17, 34.06], [-4.98, 4.05, 33.92], [-3.48, -0.27, 32.0], [-6.49, -0.27, 32.0], [-4.99, 1.16, 31.91], [-3.49, -0.27, 29.85], [-6.48, -0.27, 29.85], [-4.99, 4.05, 29.94], [-4.99, 1.19, 27.88], [-3.43, -0.21, 27.74], [-6.54, -0.21, 27.74], [-1.99, 1.17, 37.91], [-2.01, 4.04, 38.03], [-1.99, 4.05, 36.04], [-0.5, 2.61, 36.06], [-3.49, 2.61, 36.06], [-2.0, 4.05, 34.06], [-1.99, 1.17, 33.92], [-0.5, 2.61, 32.05], [-3.49, 2.61, 32.07], [-1.99, 4.05, 31.91], [-0.52, 2.61, 29.91], [-3.48, 2.61, 29.95], [-1.99, 1.15, 29.94], [-2.04, 3.98, 27.87], [-0.56, 2.54, 27.88], [-3.55, 2.62, 27.91], [-10.96, -1.7, 37.91], [-10.98, 1.16, 38.03], [-10.96, 1.17, 36.04], [-9.47, -0.27, 36.06], [-12.46, -0.27, 36.06], [-10.97, 1.17, 34.06], [-10.96, -1.71, 33.92], [-9.48, -0.27, 31.99], [-12.47, -0.26, 32.02], [-10.96, 1.17, 31.9], [-9.48, -0.27, 29.84], [-12.46, -0.25, 29.89], [-10.96, -1.7, 29.93], [-10.99, 1.17, 27.87], [-9.53, -0.31, 27.73], [-12.63, -0.12, 27.8], [-7.97, 1.17, 37.91], [-7.99, 4.04, 38.03], [-7.97, 4.05, 36.04], [-6.48, 2.61, 36.06], [-9.47, 2.61, 36.06], [-7.98, 4.05, 34.06], [-7.97, 1.17, 33.92], [-6.48, 2.61, 32.07], [-9.47, 2.61, 32.05], [-7.98, 4.05, 31.91], [-6.49, 2.61, 29.95], [-9.45, 2.61, 29.91], [-7.98, 1.15, 29.94], [-7.94, 3.98, 27.87], [-6.42, 2.62, 27.91], [-9.42, 2.54, 27.87]], "largest_force_eV_per_A": 0.02}, "run_times": ["structure search with the learned potential PET-MAD and D3 (242 atoms): 710 s on 16 vCPUs (Intel Xeon).", "r²SCAN+rVV10 potentials and edges of a bulk crystal in our DFT code (18 atoms): 10 s on 16 vCPUs (AMD EPYC).", "HSE06 band edges of a bulk crystal in our DFT code (18 atoms): 8 s on 16 vCPUs (AMD EPYC).", "r²SCAN+rVV10 relaxation of a slab in our DFT code, 8 runs (80 to 242 atoms): 586 to 9,426 s each on 16 vCPUs (AMD EPYC, Intel Xeon).", "r²SCAN+rVV10 single point of a slab in our DFT code, 4 runs (80 to 242 atoms): 168 to 4,605 s each on 16 vCPUs (AMD EPYC, Intel Xeon).", "r²SCAN+rVV10 relaxation of a slab in our DFT code, 3 runs (162 to 242 atoms): 114 to 1,495 s each on 16 vCPUs (AMD EPYC, Intel Xeon).", "r²SCAN+rVV10 single point of a slab in our DFT code, 3 runs (162 to 242 atoms): 72 to 250 s each on 16 vCPUs (AMD EPYC, Intel Xeon)."]}